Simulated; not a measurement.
{"material": "amorphous Ge₃₀Sb₁₃Se₄₄.₅S₁₂.₅", "family": "chalcogenide glasses", "design": {"Ge": 30, "As": 0, "Sb": 13, "Si": 0, "Ga": 0, "chalcogens": {"Se": 78, "S": 22}}, "nominal_atomic_percent": {"Ge": 30, "Sb": 13, "Se": 44.46, "S": 12.54}, "method": "One small cell of this glass, which a learned potential quenched from the melt. r²SCAN-D3 in the DFT code relaxed the atoms without spin, in a cell whose volume the potential had set, and HSE06 was run on the result. A gap lies between a cell's highest filled and lowest empty levels at Γ. The gap without tail states leaves about four orbitals per hundred atoms out of each band. The formation energy is from the elements' crystals, with no correction. The quench is many orders of magnitude faster than any real melt's, and the glass has no hydrogen or pores, so a deposited film may be denser or lighter. This composition may crystallise or unmix when it is really melted. In tests r²SCAN-D3 lowered the potential's resting cells by 20 to 75 meV/atom, so the potential's structures are approximate.", "check_against_measurements": "None of these values has been checked against measurements.", "atoms_in_the_cell": {"Ge": 24, "S": 10, "Sb": 12, "Se": 36}, "shows_crystalline_order": false, "formation_energy_ev_per_atom": -0.169, "r2scan_gap_ev": 0.739, "r2scan_gap_without_tail_states_ev": 1.534, "hse06_gap_ev": 1.055, "hse06_gap_without_tail_states_ev": 1.947, "relaxation": {"converged": true, "steps": 28, "energy_change_ev": -5.593, "largest_force_left_ev_per_angstrom": 0.059}, "structure_from_the_learned_potential": {"cubic_cell_side_angstrom": 13.332, "positions_angstrom": {"Ge": [[11.117, 10.721, 0.308], [12.037, 0.656, 1.167], [0.71, 12.793, 6.815], [7.067, 3.563, 6.873], [13.212, 5.335, 4.855], [8.689, 4.742, 8.35], [0.184, 9.038, 12.296], [6.391, 4.943, 3.704], [10.91, 0.628, 6.73], [0.6, 1.444, 10.429], [8.44, 8.236, 10.292], [2.876, 0.623, 7.598], [3.305, 1.234, 12.231], [1.067, 7.394, 6.857], [6.797, 10.794, 7.962], [5.062, 0.606, 8.836], [8.928, 13.258, 13.039], [11.842, 4.451, 1.975], [11.526, 10.448, 7.535], [3.061, 3.81, 9.988], [6.28, 6.05, 11.617], [3.525, 8.408, 0.915], [1.355, 8.195, 10.197], [3.678, 3.966, 5.794]], "S": [[5.092, 4.564, 7.401], [12.992, 7.551, 5.11], [7.357, 6.574, 4.861], [1.82, 3.112, 11.842], [1.716, 2.392, 8.475], [8.966, 10.997, 13.1], [6.945, 5.01, 1.531], [2.229, 13.163, 10.719], [7.518, 0.525, 11.421], [10.417, 7.547, 10.984]], "Sb": [[9.158, 1.175, 9.716], [1.117, 10.469, 2.525], [3.531, 6.555, 10.748], [5.753, 12.994, 2.516], [6.083, 9.345, 1.05], [6.534, 2.832, 0.44], [1.892, 1.087, 3.133], [5.696, 8.39, 4.711], [9.929, 6.848, 13.303], [2.618, 9.654, 6.816], [7.546, 12.081, 5.695], [10.786, 4.249, 5.376]], "Se": [[6.565, 8.536, 11.84], [3.757, 1.595, 5.531], [7.179, 1.263, 7.737], [5.037, 2.389, 10.512], [10.209, 11.742, 5.746], [11.353, 2.26, 2.776], [0.992, 0.346, 0.74], [7.527, 10.088, 3.988], [11.869, 8.506, 0.998], [0.238, 10.614, 5.817], [5.545, 8.824, 7.341], [10.357, 6.004, 7.27], [8.828, 10.276, 9.156], [5.407, 11.752, 9.652], [2.956, 6.298, 13.254], [10.972, 0.995, 12.419], [12.986, 7.373, 8.788], [11.303, 12.033, 2.283], [11.578, 4.847, 13.019], [2.937, 12.068, 3.596], [7.313, 2.944, 4.578], [8.103, 1.025, 1.74], [0.748, 4.88, 2.676], [2.494, 8.327, 3.058], [5.407, 11.736, 0.287], [4.484, 1.875, 1.866], [1.531, 4.905, 6.629], [2.075, 10.257, 9.257], [2.166, 10.205, 13.285], [12.989, 0.939, 5.296], [7.171, 6.483, 9.211], [12.383, 11.063, 11.68], [4.021, 5.125, 3.759], [9.343, 3.672, 10.367], [12.303, 12.712, 8.553], [10.299, 5.732, 3.276]]}}, "structure_relaxed_by_dft": {"cubic_cell_side_angstrom": 13.332, "positions_angstrom": {"Ge": [[10.836, 10.331, 0.321], [11.957, 0.32, 1.116], [0.682, 12.335, 7.11], [7.166, 3.704, 6.897], [0.03, 4.888, 5.02], [8.698, 4.923, 8.394], [0.275, 8.42, 12.883], [6.567, 5.382, 3.661], [11.718, 1.14, 7.533], [0.219, 1.285, 11.249], [8.777, 8.582, 10.397], [2.022, 0.552, 8.634], [3.458, 1.048, 12.215], [1.202, 6.954, 7.128], [6.735, 11.608, 7.406], [4.461, 1.328, 8.21], [8.72, 13.172, 12.898], [12.073, 4.093, 2.011], [10.297, 10.945, 6.984], [2.769, 3.678, 10.092], [6.192, 6.247, 11.331], [3.754, 8.406, 1.058], [1.467, 7.947, 10.602], [3.885, 3.898, 5.616]], "S": [[5.157, 4.626, 7.31], [13.135, 7.095, 5.384], [7.569, 6.924, 4.908], [1.845, 2.869, 12.119], [0.263, 2.047, 8.828], [8.81, 10.905, 12.784], [6.948, 6.073, 1.583], [1.762, 12.935, 10.663], [7.416, 0.568, 11.256], [10.298, 7.187, 11.351]], "Sb": [[9.164, 1.135, 9.571], [1.285, 10.655, 2.264], [3.496, 6.14, 11.132], [5.721, 13.154, 2.143], [6.364, 9.431, 0.906], [7.313, 4.469, 12.962], [2.256, 1.246, 2.984], [5.967, 8.798, 4.776], [9.869, 6.158, 0.191], [2.826, 9.117, 6.978], [7.4, 12.836, 5.119], [10.889, 3.882, 5.491]], "Se": [[6.43, 8.655, 11.642], [3.852, 1.597, 5.304], [7.297, 1.472, 7.675], [4.871, 2.425, 10.574], [9.914, 12.919, 5.443], [11.314, 1.971, 2.717], [0.914, 0.058, 0.667], [7.517, 10.57, 3.67], [10.735, 8.418, 1.608], [0.724, 10.237, 5.925], [6.608, 9.249, 7.224], [10.454, 5.894, 7.131], [8.672, 11.646, 8.81], [4.765, 12.199, 8.542], [3.216, 6.161, 0.342], [10.874, 0.67, 12.313], [0.047, 6.678, 9.168], [11.089, 11.763, 2.208], [12.031, 4.645, 13.088], [3.064, 12.118, 3.486], [7.469, 3.336, 4.548], [8.046, 0.901, 1.561], [0.944, 4.533, 2.858], [2.542, 8.48, 3.119], [5.386, 11.678, 0.018], [4.358, 1.989, 1.504], [1.755, 4.481, 6.741], [2.464, 9.78, 9.426], [2.341, 9.991, 13.182], [13.145, 0.559, 5.542], [7.195, 6.674, 9.131], [12.424, 10.402, 11.937], [4.178, 5.306, 3.757], [9.22, 3.734, 10.317], [12.006, 12.132, 8.507], [10.539, 5.381, 3.335]]}}, "run_times": ["a learned potential's quench at 0.5 K/ps in LAMMPS, 4 melts to a run, 4 runs (399 to 400 atoms): 6,016 to 7,805 s each on 4 vCPUs (AMD EPYC).", "a learned potential's quench of 6 small cells in LAMMPS (79 atoms): 292 s on 4 vCPUs (AMD EPYC).", "r²SCAN-D3 relaxation, 6 runs (78 to 82 atoms): 146 to 505 s each on 16 vCPUs (AMD EPYC).", "r²SCAN-D3 single point, 6 runs (78 to 82 atoms): 10 to 22 s each on 16 vCPUs (AMD EPYC, Intel Xeon).", "HSE06 single point, 6 runs (78 to 82 atoms): 27 to 70 s each on 16 vCPUs (AMD EPYC, Intel Xeon)."]}